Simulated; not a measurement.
{"series": "Sn clusters on Ta(110)", "what_changes": "the number of atoms", "about": "These values are gathered from the members' own records, and the series may have further members that aren't given here. A pair of members is compared in the methods that have both. The methods disagree on it if two put it in opposite orders, each by more than any stated margin, and it's otherwise too close to tell if one is within that margin. Signs are counted likewise. A percentage is null where the mean size is within the margin. Agreement between methods doesn't show that they're right.", "quantities": [{"quantity": "binding of the last atom, against a lone adatom, in eV", "methods_and_checks": ["Slab DFT in our DFT code, on the lowest flat and heaped clusters that a search with learned potentials and DFT found. Each semilocal method relaxed those, and any hybrid's or VASP's values are single points. A positive binding is a gain. One that breaks or much stretches a bond of the slab counts as reacted, and is used only where no other was found, or where most clusters react. A cluster is heaped if an atom sits on top of others, or stands over 1.2 Å above one and clearly further from the slab, so an upright one counts. Any other is called flat, and can be tilted, puckered or even three-dimensional. Either may be a saddle. This method missed our own marks against measurements. In r²SCAN+rVV10, dimers' binding on metals had a median error of 47% (0.09 eV; always guessing the measured median gives 34%), too strong in 6 of 14, with the right sign in 10 of 11 changes over 0.1 eV. Lone atoms' binding, nearly all on metals, had a median error of 26% (0.53 eV; always guessing the measured median gives 15%), too strong in 21 of 26, with the right sign in 48 of 62 changes over 0.1 eV. Whether the flat cluster of six is the lower gave the observed wetting in 50 of 59 pairs, and wrongly said 'wets' in 9 and 'does not wet' in 0, while guessing that metals alone are wetted gets 50. No nitride, silica or passivated face was among these. The search can miss a form's lowest cluster, and the slab, its mesh or a sheet's cell can be too small. A search of twice the effort from another seed, on 25 random pairs whose surface mostly stays intact, ended over 0.1 eV lower for 8 of 129 structures and as much higher for 1 (by at most 1.2 eV, or 11% of that one's binding against free atoms). It found 6 forms that the first hadn't, and missed 3. With a denser mesh (and a metal one layer thicker) or a wider sheet, the binding per atom of 12 clusters of four against free atoms moved by at most 0.09 eV (2%). Heaped less flat moved by at most 0.11 eV (10% of its mean size), but for one case whose new search missed the lowest heap, by 2.0 eV."], "members": [{"member": "2 atoms", "note": "Its own record lists doubts.", "r²SCAN+rVV10": 0.33, "RPBE": 0.27, "PBEsol": 0.38}, {"member": "3 atoms", "note": "Its own record lists doubts.", "r²SCAN+rVV10": 0.39, "RPBE": 0.33, "PBEsol": 0.45}, {"member": "4 atoms", "note": "Its own record lists doubts.", "r²SCAN+rVV10": 0.61, "RPBE": 0.48, "PBEsol": 0.63}, {"member": "5 atoms", "note": "Its own record lists doubts.", "r²SCAN+rVV10": 0.19, "RPBE": 0.13, "PBEsol": 0.22}, {"member": "6 atoms", "note": "Its own record lists doubts.", "r²SCAN+rVV10": 0.46, "RPBE": 0.32, "PBEsol": 0.44}], "agreement": {"margin": 0.05, "all methods": {"on_each_member's_sign": {"agree": 5, "disagree": 0}, "on_each_pair's_order": {"agree": 8, "disagree": 0, "too_close_to_tell": 2}}, "RPBE against r²SCAN+rVV10": {"on_each_member's_sign": {"agree": 5, "disagree": 0}, "on_each_pair's_order": {"agree": 8, "disagree": 0, "too_close_to_tell": 2}, "mean_difference": -0.09, "mean_absolute_difference_as_percent_of_the_mean_size": 22.7, "mean_absolute_difference_in_changes_between_members_as_percent_of_their_mean_size": 23.7}, "PBEsol against r²SCAN+rVV10": {"on_each_member's_sign": {"agree": 5, "disagree": 0}, "on_each_pair's_order": {"agree": 9, "disagree": 0, "too_close_to_tell": 1}, "mean_difference": 0.028, "mean_absolute_difference_as_percent_of_the_mean_size": 9.1, "mean_absolute_difference_in_changes_between_members_as_percent_of_their_mean_size": 19.6}}}, {"quantity": "heaped less flat, for the whole cluster (positive if flat is lower), in eV", "methods_and_checks": ["Slab DFT in our DFT code, on the lowest flat and heaped clusters that a search with learned potentials and DFT found. Each semilocal method relaxed those, and any hybrid's or VASP's values are single points. A positive binding is a gain. One that breaks or much stretches a bond of the slab counts as reacted, and is used only where no other was found, or where most clusters react. A cluster is heaped if an atom sits on top of others, or stands over 1.2 Å above one and clearly further from the slab, so an upright one counts. Any other is called flat, and can be tilted, puckered or even three-dimensional. Either may be a saddle. This method missed our own marks against measurements. In r²SCAN+rVV10, dimers' binding on metals had a median error of 47% (0.09 eV; always guessing the measured median gives 34%), too strong in 6 of 14, with the right sign in 10 of 11 changes over 0.1 eV. Lone atoms' binding, nearly all on metals, had a median error of 26% (0.53 eV; always guessing the measured median gives 15%), too strong in 21 of 26, with the right sign in 48 of 62 changes over 0.1 eV. Whether the flat cluster of six is the lower gave the observed wetting in 50 of 59 pairs, and wrongly said 'wets' in 9 and 'does not wet' in 0, while guessing that metals alone are wetted gets 50. No nitride, silica or passivated face was among these. The search can miss a form's lowest cluster, and the slab, its mesh or a sheet's cell can be too small. A search of twice the effort from another seed, on 25 random pairs whose surface mostly stays intact, ended over 0.1 eV lower for 8 of 129 structures and as much higher for 1 (by at most 1.2 eV, or 11% of that one's binding against free atoms). It found 6 forms that the first hadn't, and missed 3. With a denser mesh (and a metal one layer thicker) or a wider sheet, the binding per atom of 12 clusters of four against free atoms moved by at most 0.09 eV (2%). Heaped less flat moved by at most 0.11 eV (10% of its mean size), but for one case whose new search missed the lowest heap, by 2.0 eV."], "members": [{"member": "4 atoms", "note": "Its own record lists doubts.", "r²SCAN+rVV10": 1.29, "RPBE": 1.08, "PBEsol": 1.27}, {"member": "5 atoms", "note": "Its own record lists doubts.", "r²SCAN+rVV10": 0.9, "RPBE": 0.73, "PBEsol": 0.84}, {"member": "6 atoms", "note": "Its own record lists doubts.", "r²SCAN+rVV10": 1.19, "RPBE": 0.95, "PBEsol": 1.09}], "agreement": {"margin": 0.05, "all methods": {"on_each_member's_sign": {"agree": 3, "disagree": 0}, "on_each_pair's_order": {"agree": 3, "disagree": 0}}, "RPBE against r²SCAN+rVV10": {"on_each_member's_sign": {"agree": 3, "disagree": 0}, "on_each_pair's_order": {"agree": 3, "disagree": 0}, "mean_difference": -0.207, "mean_absolute_difference_as_percent_of_the_mean_size": 18.3, "mean_absolute_difference_in_changes_between_members_as_percent_of_their_mean_size": 17.9}, "PBEsol against r²SCAN+rVV10": {"on_each_member's_sign": {"agree": 3, "disagree": 0}, "on_each_pair's_order": {"agree": 3, "disagree": 0}, "mean_difference": -0.06, "mean_absolute_difference_as_percent_of_the_mean_size": 5.3, "mean_absolute_difference_in_changes_between_members_as_percent_of_their_mean_size": 20.5}}}]}